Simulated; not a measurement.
{"subject": "Diffusion of the N interstitial along the (0001) twin boundary of TaN (WC type)", "series": ["Interstitials diffusing along the (0001) twin boundary of TaN (WC type), in which the moving element changes", "Diffusion of the N interstitial along grain boundaries of TaN (WC type), in which the boundary changes"], "method": "Plane-wave PAW r²SCAN, at a cutoff of 510 eV, with no spin–orbit coupling, zero-point energy, tunnelling or entropy. The periodic cell has 144 sites and one defect, 8.8 Å from its images. Its size is fixed, as are the atoms at its second boundary, 11.5 Å away. The perfect crystal's cell has 128 sites, and meshes that are about as dense. A learned potential proposed the defect's forms and the hops between them, some of several atoms at once, within about 4.5 Å of the boundary. An optimiser of ours then relaxed on r²SCAN's forces the forms that might be lowest, and the forms and saddles of the lowest routes, aiming at 0.03 eV/Å, on 6 k-points and with a Gaussian smearing of 0.25 eV. Those runs had no spin. Hops in which atoms pass from site to site in a ring round the cell were left out. Each relaxed hop was traced from end to end, in steps that move no atom by more than about 1 Å, so a short one may have no points but its ends and its top. No frequencies were calculated. Each energy is a single point on 39 k-points, with a search for lower electronic states, extrapolated from a smearing of 0.15 eV. There the program solves a few k-points and interpolates to the rest, and the search's trials take a coarser mesh. The other methods are such single points on r²SCAN's deciding structures, on 39 k-points, scaled to their own volume of TaN: PBEsol (480 eV, lengths × 0.9954) and RPBE (480 eV, lengths × 1.0098). Lengths, charges and moments are r²SCAN's. A route is a chain of hops that carries the defect on without end, at least partly along the named direction, and its migration barrier is its highest point over that defect's lowest form. Of the host's atoms only N was sent from site to site, so forms and routes with antisites weren't sought, though any that turned up count. They could raise or lower the barrier. The clean boundary has the crystal's composition, and a strongly bound defect may mean that a real one doesn't. Each migration barrier counts from the lowest state in its own cell, so where the boundary binds the mover it can have a higher one than the crystal and still carry more.", "known_errors": "In random cases without a gap, a second search, twice as hard and on another potential, changed the easiest direction's value by 0.03 eV on average (2% of the mean value), and by over 0.1 eV in 4 of 32, and the other direction's by 0.02 eV on average (1% of the mean value), and by over 0.1 eV in 3 of 32. In tests, mostly of metals' grain boundaries, a new search in a cell of about twice the area changed the easiest direction's value by 0.15 eV on average (8% of the mean value), and by over 0.1 eV in 7 of 12, and the other direction's by 0.13 eV on average (6% of the mean value), and by over 0.1 eV in 3 of 11. One ordered boundary or interface at 0 K isn't a real one, which is more disordered and has many routes.", "lab_check": "Too few measurements could be compared to pass or fail our migration barriers in conducting compounds. The mean error of r²SCAN was 1.56 eV for 3 loosely measured activation energies of guests in films of TiN (205% of their size, with all of ours too high). Such measurements disagree widely, and a film may have open gaps between its grains.", "clean_boundary": {"method": "r²SCAN", "crystal": "WC type", "disorientation_deg": 60.0, "energy_J_m2": 0.287, "excess_volume_A": -0.07, "roomiest_hole_radius_A": 1.84, "roomiest_hole_radius_in_the_bulk_A": 1.84, "repeat_in_coincidence_cells": 1, "found_by": "A search of 1,372 trials on interatomic potentials, ranked by the learned PET-MAD, varied the grains' slide, the boundary's number of atoms and its repeat, at the crystal's composition. r²SCAN relaxed the lowest candidates, and this is the lowest of those that ended soundly, or the simplest that ties with it."}, "in_the_perfect_crystal": [{"defect": "the N interstitial", "searched": {"PET-MAD": {"starts": 44, "forms": 4, "paths": 220}, "r²SCAN": {"forms": 3, "paths": 1}}, "forms": [{"form": "A", "N_atom_farthest_off_a_site": {"neighbours_A": {"Ta": [1.83, 1.83, 1.83]}, "next_atom_beyond_those_A": 2.38, "Voronoi_volume_A3": 8.2, "from_the_nearest_N_site_A": 2.23, "Bader_charge_e": -1.38}, "host_atoms_well_off_their_sites": 1, "over_the_lowest_form_eV": {"r²SCAN": 0.0}}, {"form": "B", "N_atom_farthest_off_a_site": {"neighbours_A": {"N": [1.3]}, "next_atom_beyond_those_A": 1.98, "Voronoi_volume_A3": 8.3, "from_the_nearest_N_site_A": 0.65, "Bader_charge_e": -1.04}, "over_the_lowest_form_eV": {"r²SCAN": 0.39}}, {"form": "C", "N_atom_farthest_off_a_site": {"neighbours_A": {"N": [1.34]}, "next_atom_beyond_those_A": 2.03, "Voronoi_volume_A3": 8.3, "from_the_nearest_N_site_A": 0.7, "Bader_charge_e": -1.09}, "over_the_lowest_form_eV": {"r²SCAN": 1.2}}], "main_hops": [{"hop": 1, "between_forms": ["A", "C"], "atoms_that_move_A": [["N", 1.78]], "N_at_the_top": {"neighbours_A": {"N": [1.72], "Ta": [1.9, 1.98]}, "next_atom_beyond_those_A": 2.19, "Voronoi_volume_A3": 8.3, "Bader_charge_e": -1.24}, "top_over_its_two_ends_eV": {"r²SCAN": [2.7, 1.5]}, "top_over_the_lowest_form_eV": {"r²SCAN": 2.7}}], "lowest_route_in_any_direction": {"hops_in_a_repeat": 2, "repeat_A": 2.88, "highest_hop": 1, "migration_barrier_eV": {"r²SCAN": 2.7, "PBEsol": 2.22, "RPBE": 2.42}}}], "at_the_boundary": [{"defect": "the N interstitial", "searched": {"PET-MAD": {"starts": 63, "forms": 8, "paths": 338}, "r²SCAN": {"forms": 7, "paths": 4, "further_tops_looked_at": 3}}, "forms": [{"form": "A", "N_atom_farthest_off_a_site": {"height_A": 4.27, "neighbours_A": {"Ta": [1.83, 1.83, 1.83]}, "next_atom_beyond_those_A": 2.37, "Voronoi_volume_A3": 8.2, "from_the_nearest_N_site_A": 2.21, "Bader_charge_e": -1.37}, "host_atoms_well_off_their_sites": 1, "over_the_lowest_form_eV": {"r²SCAN": 0.0}}, {"form": "B", "N_atom_farthest_off_a_site": {"height_A": 2.18, "neighbours_A": {"N": [1.3]}, "next_atom_beyond_those_A": 1.98, "Voronoi_volume_A3": 8.3, "from_the_nearest_N_site_A": 0.67, "Bader_charge_e": -1.04}, "over_the_lowest_form_eV": {"r²SCAN": 0.19}}, {"form": "C", "N_atom_farthest_off_a_site": {"height_A": 1.59, "neighbours_A": {"Ta": [1.83, 1.83, 1.83]}, "next_atom_beyond_those_A": 2.3, "Voronoi_volume_A3": 8.1, "from_the_nearest_N_site_A": 2.11, "Bader_charge_e": -1.39}, "host_atoms_well_off_their_sites": 1, "over_the_lowest_form_eV": {"r²SCAN": 0.27}}, {"form": "D", "N_atom_farthest_off_a_site": {"height_A": 0.65, "neighbours_A": {"N": [1.3]}, "next_atom_beyond_those_A": 1.98, "Voronoi_volume_A3": 8.3, "from_the_nearest_N_site_A": 0.65, "Bader_charge_e": -1.06}, "over_the_lowest_form_eV": {"r²SCAN": 0.55}}, {"form": "E", "N_atom_farthest_off_a_site": {"height_A": 0.0, "neighbours_A": {"N": [1.31]}, "next_atom_beyond_those_A": 1.99, "Voronoi_volume_A3": 8.2, "from_the_nearest_N_site_A": 0.66, "Bader_charge_e": -1.03}, "over_the_lowest_form_eV": {"r²SCAN": 0.79}}, {"form": "F", "N_atom_farthest_off_a_site": {"height_A": 0.21, "neighbours_A": {"N": [1.35]}, "next_atom_beyond_those_A": 2.0, "Voronoi_volume_A3": 8.2, "from_the_nearest_N_site_A": 0.68, "Bader_charge_e": -1.08}, "over_the_lowest_form_eV": {"r²SCAN": 0.85}}, {"form": "G", "N_atom_farthest_off_a_site": {"height_A": 2.79, "neighbours_A": {"N": [1.34]}, "next_atom_beyond_those_A": 2.01, "Voronoi_volume_A3": 8.2, "from_the_nearest_N_site_A": 0.7, "Bader_charge_e": -1.1}, "over_the_lowest_form_eV": {"r²SCAN": 0.85}}], "main_hops": [{"hop": 1, "between_forms": ["F", "F"], "atoms_that_move_A": [["N", 0.77]], "N_at_the_top": {"height_A": 0.12, "neighbours_A": {"N": [1.33]}, "next_atom_beyond_those_A": 1.99, "Voronoi_volume_A3": 8.2, "Bader_charge_e": -1.06}, "top_over_its_two_ends_eV": {"r²SCAN": [0.12, 0.12]}, "top_over_the_lowest_form_eV": {"r²SCAN": 0.96}}, {"hop": 2, "between_forms": ["C", "F"], "atoms_that_move_A": [["N", 1.73]], "N_at_the_top": {"height_A": 0.58, "neighbours_A": {"N": [1.68, 2.28, 2.28], "Ta": [1.9, 1.9, 2.08, 2.31]}, "next_atom_beyond_those_A": 2.64, "Voronoi_volume_A3": 8.0, "Bader_charge_e": -1.26}, "top_over_its_two_ends_eV": {"r²SCAN": [1.93, 1.36]}, "top_over_the_lowest_form_eV": {"r²SCAN": 2.21}}], "lowest_route_along_[11-20]": {"hops_in_a_repeat": 3, "repeat_A": {"[11-20]": 1.47, "[-1100]": 2.54}, "highest_hop": 2, "migration_barrier_eV": {"r²SCAN": 2.21, "PBEsol": 2.02, "RPBE": 2.06}}, "lowest_route_along_[-1100]": {"hops_in_a_repeat": 3, "repeat_A": {"[11-20]": 1.47, "[-1100]": 2.54}, "highest_hop": 2, "migration_barrier_eV": {"r²SCAN": 2.21, "PBEsol": 2.02, "RPBE": 2.06}}}], "result": {"in the perfect crystal": {"migration_barrier_eV": {"r²SCAN": 2.7, "PBEsol": 2.22, "RPBE": 2.42}}, "along [11-20]": {"migration_barrier_eV": {"r²SCAN": 2.21, "PBEsol": 2.02, "RPBE": 2.06}}, "along [-1100]": {"migration_barrier_eV": {"r²SCAN": 2.21, "PBEsol": 2.02, "RPBE": 2.06}}, "segregation_energy_eV_negative_if_bound": {"r²SCAN": 0.14, "PBEsol": 0.12, "RPBE": 0.13}, "easiest_top_over_the_lowest_state_in_the_perfect_crystal_eV": {"r²SCAN": 2.34, "PBEsol": 2.14, "RPBE": 2.19}, "easiest_direction_less_the_perfect_crystal_eV": {"r²SCAN": -0.49, "PBEsol": -0.2, "RPBE": -0.36}, "agreement": "The methods agree on the sign. In r²SCAN, PBEsol and RPBE the migration barrier is lower along the boundary. They span 0.29 eV, or 59% of the largest.", "with_the_segregation_energy_counted": {"about": "That difference plus the segregation energy is the change in the activation energy of the flux that this defect carries, while it's dilute and in equilibrium with the perfect crystal. A strongly bound one soon fills its sites, and then gains less. Another defect may carry more.", "easiest_direction_less_the_perfect_crystal_eV": {"r²SCAN": -0.35, "PBEsol": -0.08, "RPBE": -0.23}, "agreement": "The methods agree on the sign. In r²SCAN, PBEsol and RPBE that flux has a lower activation energy along the boundary. They span 0.27 eV, or 77% of the largest."}, "log10_rates": {"about": "The common logarithm of (kT/h) exp(−E/kT), per second, with that migration barrier as E. The prefactor is assumed, and entropies and correlation are left out, so it may be off by a few powers of ten. It's for a defect that is already there.", "at_100_C": {"easiest direction": {"r²SCAN": -17.0, "PBEsol": -14.4, "RPBE": -14.9, "spread": 2.6}, "perfect crystal": {"r²SCAN": -23.6, "PBEsol": -17.1, "RPBE": -19.8, "spread": 6.5}}, "at_400_C": {"easiest direction": {"r²SCAN": -3.4, "PBEsol": -2.0, "RPBE": -2.3, "spread": 1.4}, "perfect crystal": {"r²SCAN": -7.1, "PBEsol": -3.5, "RPBE": -5.0, "spread": 3.6}}}}, "structures": {"of": "the N interstitial, at the boundary, relaxed in r²SCAN", "cell_A": [[8.8095, 0.0, 0.0], [-4.4048, 7.6293, 0.0], [0.0, 0.0, 22.9387]], "boundary_at_z_A": 11.47, "symbols": "Ta Ta Ta Ta Ta Ta Ta Ta Ta Ta Ta Ta Ta Ta Ta Ta Ta Ta N N N N N N N N N Ta Ta Ta Ta Ta Ta Ta Ta Ta Ta Ta Ta Ta Ta Ta Ta Ta Ta Ta Ta Ta Ta Ta Ta Ta Ta Ta Ta Ta Ta Ta Ta Ta Ta Ta Ta Ta Ta Ta Ta Ta Ta Ta Ta Ta Ta Ta Ta Ta Ta Ta Ta Ta Ta N N N N N N N N N N N N N N N N N N N N N N N N N N N N N N N N N N N N N N N N N N N N N N N N N N N N N N N N N N N N N N N N", "lowest_form_A": [[-0.73, 2.12, 1.41], [2.2, 0.42, 21.53], [-2.2, 4.66, 1.41], [0.73, 2.97, 21.53], [-3.67, 7.2, 1.41], [-0.73, 5.51, 21.53], [2.2, 2.12, 1.41], [5.14, 0.42, 21.53], [0.73, 4.66, 1.41], [3.67, 2.97, 21.53], [-0.73, 7.2, 1.41], [2.2, 5.51, 21.53], [5.14, 2.12, 1.41], [8.07, 0.42, 21.53], [3.67, 4.66, 1.41], [6.61, 2.97, 21.53], [2.2, 7.2, 1.41], [5.14, 5.51, 21.53], [0.73, 1.27, 0.0], [-0.73, 3.82, 0.0], [-2.2, 6.36, 0.0], [3.67, 1.27, 0.0], [2.2, 3.82, 0.0], [0.73, 6.36, 0.0], [6.61, 1.27, 0.0], [5.14, 3.82, 0.0], [3.67, 6.36, 0.0], [-0.74, 2.12, 4.29], [-0.62, 2.05, 7.19], [-0.74, 2.12, 10.08], [2.2, 0.42, 12.9], [2.2, 0.42, 15.77], [2.2, 0.42, 18.66], [-2.2, 4.66, 4.29], [-2.2, 4.79, 7.19], [-2.2, 4.66, 10.08], [0.73, 2.97, 12.9], [0.73, 2.97, 15.77], [0.73, 2.97, 18.66], [-3.67, 7.21, 4.28], [-3.67, 7.2, 7.19], [-3.66, 7.21, 10.09], [-0.74, 5.51, 12.9], [-0.73, 5.51, 15.77], [-0.73, 5.51, 18.66], [2.2, 2.12, 4.28], [2.2, 2.12, 7.19], [2.2, 2.11, 10.09], [5.14, 0.42, 12.9], [5.14, 0.42, 15.77], [5.14, 0.42, 18.66], [0.74, 4.67, 4.28], [0.73, 4.66, 7.19], [0.75, 4.67, 10.1], [3.67, 2.97, 12.9], [3.67, 2.97, 15.77], [3.67, 2.97, 18.66], [-0.74, 7.21, 4.28], [-0.73, 7.2, 7.19], [-0.74, 7.21, 10.09], [2.2, 5.51, 12.9], [2.2, 5.51, 15.78], [2.2, 5.51, 18.66], [5.14, 2.12, 4.29], [5.03, 2.05, 7.19], [5.14, 2.12, 10.08], [8.08, 0.42, 12.9], [8.08, 0.42, 15.77], [8.08, 0.42, 18.66], [3.66, 4.67, 4.28], [3.67, 4.66, 7.19], [3.66, 4.67, 10.1], [6.61, 2.97, 12.9], [6.61, 2.97, 15.77], [6.61, 2.97, 18.66], [2.2, 7.19, 4.28], [2.2, 7.21, 7.19], [2.2, 7.19, 10.1], [5.14, 5.51, 12.9], [5.14, 5.51, 15.77], [5.14, 5.51, 18.66], [0.73, 1.27, 2.85], [0.76, 1.26, 5.71], [0.76, 1.26, 8.66], [0.73, 1.27, 11.5], [0.73, 1.27, 14.34], [0.74, 1.27, 17.22], [0.73, 1.27, 20.09], [-0.73, 3.82, 2.84], [-0.64, 3.87, 5.64], [-0.63, 3.87, 8.74], [-0.74, 3.81, 11.5], [-0.73, 3.82, 14.34], [-0.73, 3.82, 17.22], [-0.73, 3.82, 20.09], [-2.2, 6.36, 2.85], [-2.2, 6.39, 5.71], [-2.2, 6.39, 8.66], [-2.2, 6.36, 11.5], [-2.2, 6.36, 14.34], [-2.2, 6.36, 17.22], [-2.2, 6.36, 20.09], [3.67, 1.27, 2.85], [3.64, 1.26, 5.71], [3.64, 1.26, 8.66], [3.67, 1.27, 11.5], [3.67, 1.27, 14.34], [3.67, 1.27, 17.22], [3.67, 1.27, 20.09], [2.2, 3.81, 2.84], [2.2, 3.82, 5.74], [2.2, 3.82, 8.64], [2.2, 3.81, 11.51], [2.2, 3.81, 14.34], [2.2, 3.82, 17.22], [2.2, 3.82, 20.09], [0.73, 6.36, 2.84], [0.74, 6.36, 5.74], [0.74, 6.35, 8.64], [0.73, 6.36, 11.51], [0.73, 6.36, 14.34], [0.73, 6.36, 17.22], [0.73, 6.36, 20.09], [6.61, 1.27, 2.84], [6.61, 1.16, 5.64], [6.61, 1.16, 8.74], [6.61, 1.27, 11.5], [6.61, 1.27, 14.34], [6.61, 1.27, 17.22], [6.61, 1.27, 20.09], [5.14, 3.82, 2.84], [5.04, 3.87, 5.64], [5.04, 3.87, 8.74], [5.14, 3.81, 11.5], [5.14, 3.82, 14.34], [5.14, 3.82, 17.22], [5.14, 3.82, 20.09], [3.68, 6.36, 2.84], [3.67, 6.36, 5.74], [3.66, 6.35, 8.64], [3.68, 6.36, 11.51], [3.67, 6.36, 14.34], [3.67, 6.36, 17.22], [3.67, 6.36, 20.09], [-2.2, 2.97, 7.2]], "top_of_the_easiest_route_A": [[-0.73, 2.12, 1.41], [2.2, 0.42, 21.53], [-2.2, 4.66, 1.41], [0.73, 2.97, 21.53], [-3.67, 7.2, 1.41], [-0.73, 5.51, 21.53], [2.2, 2.12, 1.41], [5.14, 0.42, 21.53], [0.73, 4.66, 1.41], [3.67, 2.97, 21.53], [-0.73, 7.2, 1.41], [2.2, 5.51, 21.53], [5.14, 2.12, 1.41], [8.07, 0.42, 21.53], [3.67, 4.66, 1.41], [6.61, 2.97, 21.53], [2.2, 7.2, 1.41], [5.14, 5.51, 21.53], [0.73, 1.27, 0.0], [-0.73, 3.82, 0.0], [-2.2, 6.36, 0.0], [3.67, 1.27, 0.0], [2.2, 3.82, 0.0], [0.73, 6.36, 0.0], [6.61, 1.27, 0.0], [5.14, 3.82, 0.0], [3.67, 6.36, 0.0], [-0.75, 2.13, 4.29], [-0.77, 2.14, 7.19], [-0.73, 2.12, 10.11], [2.23, 0.41, 12.89], [2.23, 0.41, 15.77], [2.22, 0.42, 18.66], [-2.22, 4.67, 4.28], [-2.23, 4.68, 7.17], [-2.18, 4.85, 10.04], [0.8, 2.95, 12.92], [0.76, 2.95, 15.78], [0.75, 2.96, 18.66], [-3.69, 7.21, 4.28], [-3.7, 7.23, 7.16], [-3.68, 7.24, 10.05], [-0.7, 5.49, 12.89], [-0.71, 5.49, 15.77], [-0.72, 5.5, 18.66], [2.19, 2.13, 4.28], [2.17, 2.13, 7.16], [2.17, 2.12, 10.05], [5.17, 0.4, 12.89], [5.17, 0.41, 15.77], [5.15, 0.42, 18.66], [0.72, 4.67, 4.28], [0.71, 4.67, 7.17], [0.74, 4.67, 10.06], [3.69, 2.94, 12.91], [3.7, 2.95, 15.77], [3.69, 2.96, 18.66], [-0.75, 7.21, 4.28], [-0.76, 7.22, 7.15], [-0.73, 7.21, 10.04], [2.23, 5.49, 12.89], [2.23, 5.49, 15.77], [2.22, 5.5, 18.66], [5.12, 2.13, 4.29], [5.11, 2.14, 7.17], [4.99, 2.02, 10.04], [8.12, 0.37, 12.92], [8.1, 0.4, 15.78], [8.09, 0.42, 18.66], [3.66, 4.67, 4.28], [3.64, 4.68, 7.15], [3.61, 4.7, 10.0], [6.73, 2.89, 12.87], [6.64, 2.95, 15.77], [6.62, 2.96, 18.65], [2.19, 7.21, 4.28], [2.18, 7.22, 7.17], [2.2, 7.2, 10.06], [5.17, 5.5, 12.91], [5.17, 5.49, 15.77], [5.15, 5.5, 18.65], [0.73, 1.28, 2.85], [0.71, 1.29, 5.73], [0.69, 1.3, 8.62], [0.75, 1.26, 11.46], [0.77, 1.25, 14.35], [0.76, 1.26, 17.22], [0.74, 1.27, 20.09], [-0.74, 3.82, 2.85], [-0.76, 3.82, 5.74], [-0.76, 3.84, 8.63], [-0.52, 3.81, 11.55], [-0.7, 3.8, 14.34], [-0.71, 3.8, 17.21], [-0.73, 3.81, 20.09], [-2.21, 6.36, 2.85], [-2.22, 6.37, 5.72], [-2.23, 6.42, 8.55], [-2.19, 6.38, 11.46], [-2.17, 6.34, 14.33], [-2.18, 6.34, 17.21], [-2.19, 6.35, 20.09], [3.66, 1.28, 2.85], [3.65, 1.28, 5.72], [3.6, 1.27, 8.56], [3.66, 1.25, 11.46], [3.7, 1.25, 14.33], [3.69, 1.26, 17.21], [3.68, 1.27, 20.09], [2.19, 3.82, 2.85], [2.18, 3.83, 5.72], [2.16, 3.82, 8.6], [2.21, 3.81, 11.46], [2.24, 3.8, 14.34], [2.22, 3.8, 17.21], [2.21, 3.81, 20.09], [0.73, 6.36, 2.85], [0.72, 6.37, 5.73], [0.72, 6.37, 8.6], [0.75, 6.35, 11.47], [0.77, 6.34, 14.33], [0.76, 6.34, 17.21], [0.74, 6.35, 20.09], [6.6, 1.28, 2.85], [6.59, 1.29, 5.74], [6.57, 1.28, 8.63], [6.72, 1.09, 11.55], [6.64, 1.25, 14.34], [6.63, 1.26, 17.21], [6.61, 1.27, 20.09], [5.13, 3.82, 2.85], [5.12, 3.82, 5.73], [5.08, 3.85, 8.58], [4.82, 3.99, 11.47], [5.18, 3.79, 14.32], [5.16, 3.8, 17.21], [5.15, 3.81, 20.09], [3.66, 6.36, 2.85], [3.65, 6.37, 5.72], [3.64, 6.39, 8.6], [3.68, 6.36, 11.46], [3.7, 6.33, 14.34], [3.69, 6.34, 17.21], [3.68, 6.35, 20.09], [-2.62, 3.21, 10.89]]}, "run_times": ["search for forms and paths on the learned potential PET-MAD (145 atoms): 1,298 s on 16 vCPUs (Intel Xeon).", "r²SCAN relaxations of forms, paths and saddles in the DFT code, 22 runs (129 to 145 atoms): 335 to 9,197 s each on 8 vCPUs (AMD EPYC, Intel Xeon).", "search for forms and paths on the learned potential PET-MAD, 13 runs (129 to 145 atoms): 2 to 3,130 s each on 8 vCPUs (AMD EPYC, Intel Xeon).", "r²SCAN single point, with a search for lower electronic states, in the DFT code, 13 runs (129 to 145 atoms): 38 to 75 s each on one H100.", "PBEsol stresses of the perfect crystal, for its lattice, in the DFT code (2 atoms): 7 s on 16 vCPUs (AMD EPYC).", "PBEsol single point, with a search for lower electronic states, in the DFT code, 4 runs (129 to 145 atoms): 26 to 34 s each on one H100.", "RPBE stresses of the perfect crystal, for its lattice, in the DFT code (2 atoms): 10 s on 16 vCPUs (AMD EPYC).", "RPBE single point, with a search for lower electronic states, in the DFT code, 4 runs (129 to 145 atoms): 24 to 36 s each on one H100.", "r²SCAN single point, with a search for lower electronic states, in the DFT code, 2 runs (128 to 144 atoms): 491 to 1,423 s each on 16 vCPUs (AMD EPYC, Intel Xeon).", "PBEsol single point, with a search for lower electronic states, in the DFT code, 2 runs (128 to 144 atoms): 308 to 869 s each on 16 vCPUs (AMD EPYC, Intel Xeon).", "RPBE single point, with a search for lower electronic states, in the DFT code, 2 runs (128 to 144 atoms): 261 to 375 s each on 16 vCPUs (AMD EPYC, Intel Xeon)."]}